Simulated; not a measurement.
{"formula": "Cs2LiCmI6", "space_group": "Fm-3m", "property": "orbital make-up of the electronic states", "method": {"name": "r²SCAN+rVV10, with Löwdin's projections of the states", "program": "our DFT code", "known_error": "In our tests on 61 crystals, our DFT code and VASP agreed within 0.05 eV on a centre and 1 point on a share nine times in ten, but another choice of orbitals often changes a share by 10 to 60% of itself, and typically moves a centre by 0.1 eV, or by 0.3 for an early metal's d and 0.7 for a metal's p."}, "notes": ["Our DFT code projects the states on free atoms' orbitals, made orthogonal by Löwdin's method, and our own script averages over energy, so counts and shares are approximate.", "A shell's centre is the mean energy of the middle 80% of its filled states, over all its element's atoms, and its marks are the means around their 10% and 90% points. Its count includes its share of the bonds, so a formally empty shell has one too.", "Energies are from the valence-band top, and states are counted down to −12 eV, or −17 for Cs 5p, Cm 6d and I 5p. A shell may have gaps between its marks, so its centre is a mean and needn't be a level. Weight in a distant band can pull a mark far out, and the centre too.", "In reality the 5f states of Cm are much changed by spin–orbit coupling and by correlation, which are left out, so their figures are only a rough guide.", "The shares of the highest filled and the lowest empty state are means over any states that are degenerate with them. Those within 0.3 eV can differ, since a flatter band nearby can outweigh that state.", "The rest of the states lies in shells that aren't named, such as most elements' outer s, or in no orbital, as between the atoms. Most metals' empty p shells aren't projected on, so their neighbours' counts and shares take in part of that weight.", "The empty d shell of Cs isn't projected on, so the other atoms' shares take in part of that weight.", "The d shell of Cm is wide enough to take in part of the neighbours' states, so its weight in the filled states can be too high.", "These states are calculated without spin–orbit coupling, which would split Cs 5p and I 5p.", "The remaining notes are on the crystal's structure and ground state.", "Nearly all the compounds of Cm from which the hull is built are copies of like elements' compounds, so a missing competing phase is likelier than usual.", "The gap of a halide in r²SCAN+rVV10 is typically 25 to 35% too narrow, by our tests.", "With spin–orbit coupling a gap in r²SCAN+rVV10 is usually too narrow, so it needn't be nearer the real one than the gap without.", "r²SCAN+rVV10 can choose the wrong magnetic order, or give one to a crystal that really has none."], "caution": "The crystal's structure or ground state is in some doubt; see the notes after the results.", "values": {"filled_shells": {"Cs 5p": {"electrons_per_atom": 6.0, "centre_eV": -7.49, "lower_mark_eV": -7.5, "upper_mark_eV": -7.4}, "Cm 6d": {"electrons_per_atom": 2.0, "centre_eV": null, "lower_mark_eV": null, "upper_mark_eV": -1.1}, "Cm 5f": {"electrons_per_atom": 7.2, "centre_eV": -2.52, "lower_mark_eV": -2.7, "upper_mark_eV": -1.8}, "I 5p": {"electrons_per_atom": 5.5, "centre_eV": -1.28, "lower_mark_eV": -2.5, "upper_mark_eV": -0.3}}, "shares_within_0.3_eV_of_the_valence_band_top_percent": {"I 5p": 97, "Cm 5f": 2, "the rest": 1}, "shares_within_0.3_eV_of_the_conduction_band_bottom_percent": {"Cm 5f": 96, "I 5p": 2, "the rest": 2}, "shares_of_the_highest_filled_state_percent": {"I 5p": 100}, "shares_of_the_lowest_empty_state_percent": {"Cm 5f": 98, "the rest": 2}, "other_spins_edge_below_the_valence_band_top_eV": 0.0, "other_spins_edge_above_the_conduction_band_bottom_eV": 0.69, "top_and_bottom_have_opposite_spins": false}, "structure": {"cell": {"a": 11.948}, "sites": [["Cs", "8c", 0.25, 0.25, 0.25], ["Li", "4a", 0, 0, 0], ["Cm", "4b", 0.5, 0.5, 0.5], ["I", "24e", 0.2452, 0, 0]], "relaxed_in": "r²SCAN+rVV10", "starting_structure": "a guess, made by putting other elements into another crystal's structure, with its cell estimated from like compounds, by learned potentials and a fit to DFT's volumes"}, "ground_state": {"method": "r²SCAN+rVV10", "program": "our DFT code", "energy_above_hull_meV_per_atom": 3, "magnetic_order": "ferromagnetic", "kind_of_order_is_decided_in_this_method": false}, "notes_on_the_results": {"notes": ["Part of Cm 6d lies far down, among the s bands, which pull its lower mark down to −11.4 eV, and can pull its centre too, which comes out at −2.96 eV, so neither is given as a value.", "The highest energy at which Cs 5p holds most of the states is −7.44 eV, and the next band begins 3.75 eV above that.", "The remaining notes are on the crystal's structure and ground state.", "The magnetic order is undecided, since the lowest states are too close to rank with confidence. The spins lie 8.4 Å or more apart and hardly couple, so they would be paramagnetic at all but the lowest temperatures."]}, "run_times": {"this_property": ["Our DFT code, r²SCAN+rVV10 single point with density of states (10 atoms, 4×4×4 k-mesh, 8×8×8 k-mesh for the density of states, spin-polarised): 21 s on 16 vCPUs (AMD EPYC)."]}}